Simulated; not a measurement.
{"series": "Wet etching by OH⁻, with 3 further water molecules: B–OSi(OH)₃, with OH or F on the centre", "what_changes": "the number of F groups on the centre", "about": "These values are gathered from the members' own records, and the series may have further members that aren't given here. A pair of members is compared in the methods that have both. The methods disagree on it if two put it in opposite orders, each by more than any stated margin, and it's otherwise too close to tell if one is within that margin. Signs are counted likewise. A percentage is null where the mean size is within the margin. Agreement between methods doesn't show that they're right.", "quantities": [{"quantity": "the free-energy barrier at 25 °C, in kJ/mol, as the largest rise from the separate reactants, their complex or an intermediate", "methods_and_checks": ["Each cluster is a free molecule, whose name gives the bond that breaks after a dash, or as atoms 1 and 2 of its SMILES, and one step's rate isn't a film's etch rate. The functionals' values are def2-TZVPD single points by PySCF 2.15.1, in SMD water unless another continuum is named, on B3LYP-D4's structures, which a learned potential proposed, and with B3LYP-D4's vibrations. Any CCSD(T) is Psi4 1.11's DLPNO, with MP2's correction to the basis limit and ωB97M-V's solvation. The separate reactants are the cluster alone, and the etchant with its waters, each at 1 mol/L but for water, which is pure. Every method's barrier is along the path whose top is the lowest found by ωB97M-V, though it may start from a minimum beside that path, and every method's highest free energy is on that same path, which needn't be the lowest by the other methods. These calculations missed their check against measurements. ωB97M-V's barriers are 13 kJ/mol (17%) off on average for molecules in water, and order 49 of 53 clearly different pairs rightly, but its differences are about as far off as the measured ones are large. Against films' etch rates it's 27 kJ/mol (30%) off for Si, Ge and their compounds, and 44 (54%) too low for metals' oxides. It orders only 24 of 35 clear pairs of films rightly, and wrongly makes nitride faster than silica in dilute HF, and Ge slower than Si in H₂O₂.", "Water's own path also runs in such a bath, so a barrier above water's doesn't mean that this etchant slows the step."], "members": [{"member": "B(OH)₂–OSi(OH)₃", "note": "Associative.", "ωB97M-V": 44.3, "PBE0-D3(BJ)": 46.6, "r²SCAN-D4": 41.6, "LC-ωPBE-D3(BJ)": 49.8, "CCSD(T)": 49.2, "ωB97M-V in C-PCM": 46.2}, {"member": "B(OH)F–OSi(OH)₃", "note": "Associative.", "ωB97M-V": 63.9, "PBE0-D3(BJ)": 64.9, "r²SCAN-D4": 59.1, "LC-ωPBE-D3(BJ)": 69.0, "CCSD(T)": 67.2, "ωB97M-V in C-PCM": 65.0}, {"member": "BF₂–OSi(OH)₃", "note": "Associative. Its record lists a doubt.", "ωB97M-V": 95.8, "PBE0-D3(BJ)": 90.7, "r²SCAN-D4": 88.6, "LC-ωPBE-D3(BJ)": 96.8, "CCSD(T)": 94.8, "ωB97M-V in C-PCM": 104.5}], "agreement": {"margin": 4.0, "all methods": {"on_each_member's_sign": {"agree": 3, "disagree": 0}, "on_each_pair's_order": {"agree": 3, "disagree": 0}}, "PBE0-D3(BJ) against ωB97M-V": {"on_each_member's_sign": {"agree": 3, "disagree": 0}, "on_each_pair's_order": {"agree": 3, "disagree": 0}, "mean_difference": -0.6, "mean_absolute_difference_as_percent_of_the_mean_size": 4.1, "mean_absolute_difference_in_changes_between_members_as_percent_of_their_mean_size": 14.4}, "r²SCAN-D4 against ωB97M-V": {"on_each_member's_sign": {"agree": 3, "disagree": 0}, "on_each_pair's_order": {"agree": 3, "disagree": 0}, "mean_difference": -4.9, "mean_absolute_difference_as_percent_of_the_mean_size": 7.2, "mean_absolute_difference_in_changes_between_members_as_percent_of_their_mean_size": 8.7}, "LC-ωPBE-D3(BJ) against ωB97M-V": {"on_each_member's_sign": {"agree": 3, "disagree": 0}, "on_each_pair's_order": {"agree": 3, "disagree": 0}, "mean_difference": 3.87, "mean_absolute_difference_as_percent_of_the_mean_size": 5.7, "mean_absolute_difference_in_changes_between_members_as_percent_of_their_mean_size": 8.7}, "CCSD(T) against ωB97M-V": {"on_each_member's_sign": {"agree": 3, "disagree": 0}, "on_each_pair's_order": {"agree": 3, "disagree": 0}, "mean_difference": 2.4, "mean_absolute_difference_as_percent_of_the_mean_size": 4.5, "mean_absolute_difference_in_changes_between_members_as_percent_of_their_mean_size": 11.5}, "ωB97M-V in C-PCM against ωB97M-V": {"on_each_member's_sign": {"agree": 3, "disagree": 0}, "on_each_pair's_order": {"agree": 3, "disagree": 0}, "mean_difference": 3.9, "mean_absolute_difference_as_percent_of_the_mean_size": 5.7, "mean_absolute_difference_in_changes_between_members_as_percent_of_their_mean_size": 14.8}}}, {"quantity": "the path's highest free energy above the separate reactants at 25 °C, in kJ/mol", "methods_and_checks": ["Each cluster is a free molecule, whose name gives the bond that breaks after a dash, or as atoms 1 and 2 of its SMILES, and one step's rate isn't a film's etch rate. The functionals' values are def2-TZVPD single points by PySCF 2.15.1, in SMD water unless another continuum is named, on B3LYP-D4's structures, which a learned potential proposed, and with B3LYP-D4's vibrations. Any CCSD(T) is Psi4 1.11's DLPNO, with MP2's correction to the basis limit and ωB97M-V's solvation. The separate reactants are the cluster alone, and the etchant with its waters, each at 1 mol/L but for water, which is pure. Every method's barrier is along the path whose top is the lowest found by ωB97M-V, though it may start from a minimum beside that path, and every method's highest free energy is on that same path, which needn't be the lowest by the other methods. These calculations missed their check against measurements. ωB97M-V's barriers are 13 kJ/mol (17%) off on average for molecules in water, and order 49 of 53 clearly different pairs rightly, but its differences are about as far off as the measured ones are large. Against films' etch rates it's 27 kJ/mol (30%) off for Si, Ge and their compounds, and 44 (54%) too low for metals' oxides. It orders only 24 of 35 clear pairs of films rightly, and wrongly makes nitride faster than silica in dilute HF, and Ge slower than Si in H₂O₂.", "Water's own path also runs in such a bath, so a barrier above water's doesn't mean that this etchant slows the step."], "members": [{"member": "B(OH)₂–OSi(OH)₃", "ωB97M-V": 16.7, "PBE0-D3(BJ)": 17.7, "r²SCAN-D4": 10.5, "LC-ωPBE-D3(BJ)": 23.6, "CCSD(T)": 20.7, "ωB97M-V in C-PCM": 14.5}, {"member": "B(OH)F–OSi(OH)₃", "ωB97M-V": -7.5, "PBE0-D3(BJ)": -1.8, "r²SCAN-D4": -10.8, "LC-ωPBE-D3(BJ)": 1.0, "CCSD(T)": -1.7, "ωB97M-V in C-PCM": -11.7}, {"member": "BF₂–OSi(OH)₃", "ωB97M-V": -19.0, "PBE0-D3(BJ)": -19.2, "r²SCAN-D4": -24.3, "LC-ωPBE-D3(BJ)": -14.7, "CCSD(T)": -16.6, "ωB97M-V in C-PCM": -18.1}], "agreement": {"margin": 4.0, "all methods": {"on_each_member's_sign": {"agree": 2, "disagree": 0, "too_close_to_tell": 1}, "on_each_pair's_order": {"agree": 3, "disagree": 0}}, "PBE0-D3(BJ) against ωB97M-V": {"on_each_member's_sign": {"agree": 2, "disagree": 0, "too_close_to_tell": 1}, "on_each_pair's_order": {"agree": 3, "disagree": 0}, "mean_difference": 2.17, "mean_absolute_difference_as_percent_of_the_mean_size": 16.0, "mean_absolute_difference_in_changes_between_members_as_percent_of_their_mean_size": 16.5}, "r²SCAN-D4 against ωB97M-V": {"on_each_member's_sign": {"agree": 3, "disagree": 0}, "on_each_pair's_order": {"agree": 3, "disagree": 0}, "mean_difference": -4.93, "mean_absolute_difference_as_percent_of_the_mean_size": 34.3, "mean_absolute_difference_in_changes_between_members_as_percent_of_their_mean_size": 8.1}, "LC-ωPBE-D3(BJ) against ωB97M-V": {"on_each_member's_sign": {"agree": 2, "disagree": 0, "too_close_to_tell": 1}, "on_each_pair's_order": {"agree": 3, "disagree": 0}, "mean_difference": 6.57, "mean_absolute_difference_as_percent_of_the_mean_size": 45.6, "mean_absolute_difference_in_changes_between_members_as_percent_of_their_mean_size": 11.8}, "CCSD(T) against ωB97M-V": {"on_each_member's_sign": {"agree": 2, "disagree": 0, "too_close_to_tell": 1}, "on_each_pair's_order": {"agree": 3, "disagree": 0}, "mean_difference": 4.07, "mean_absolute_difference_as_percent_of_the_mean_size": 28.2, "mean_absolute_difference_in_changes_between_members_as_percent_of_their_mean_size": 9.5}, "ωB97M-V in C-PCM against ωB97M-V": {"on_each_member's_sign": {"agree": 3, "disagree": 0}, "on_each_pair's_order": {"agree": 3, "disagree": 0}, "mean_difference": -1.83, "mean_absolute_difference_as_percent_of_the_mean_size": 16.9, "mean_absolute_difference_in_changes_between_members_as_percent_of_their_mean_size": 14.3}}}]}